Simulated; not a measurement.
{"series": "Interstitials diffusing along the coincidence interface of Al-terminated θ-CuAl2(001) with two sheets of graphene", "what_changes": "the moving element", "about": "These values are gathered from the members' own records, and the series may have further members that aren't given here. A pair of members is compared in the methods that have both. The methods disagree on it if two put it in opposite orders, each by more than any stated margin, and it's otherwise too close to tell if one is within that margin. Signs are counted likewise. A percentage is null where the mean size is within the margin. Agreement between methods doesn't show that they're right.", "quantities": [{"quantity": "migration barrier in the easiest direction, in eV", "methods_and_checks": ["r²SCAN+rVV10 forms and saddles in the DFT code, from a learned potential's search, with the other methods as single points on those structures, scaled to their own lattices. They're at 0 K, with one defect in a small periodic cell. Each migration barrier counts from the lowest state in its own cell, so an interface that binds the mover can have a higher one than the crystal and still carry more. A migration barrier leaves out the cost of forming the defect. Antisites weren't sought beside a guest, while one of the host's own defects stands for any small group that was found with that atom less or more. Guests weren't tried inside the liner or cap. This sort missed its lab check, of activation energies along wires' interfaces. Differences between liners or caps were off by 0.39 eV, or 128% of their measured size. Real liners and caps are often amorphous, and ours are crystals."], "members": [{"member": "H as an interstitial", "note": "For H as an interstitial, at the interface: in RPBE+D4, the program warns that its dispersion energy in the cell without the defect may not compare with other structures'. For H as an interstitial, at the interface: in RPBE+D4, the program warns that its dispersion energy at its lowest form may not compare with other structures'. For H as an interstitial, at the interface: in RPBE+D4, the program warns that its dispersion energy at its highest point along [010] may not compare with other structures'.", "r²SCAN+rVV10": 0.61, "rev-vdW-DF2": 0.48, "RPBE+D4": 0.59}, {"member": "C as an interstitial", "note": "For C as an interstitial, at the interface: in RPBE+D4, the program warns that its dispersion energy in the cell without the defect may not compare with other structures'. For C as an interstitial, at the interface: in RPBE+D4, the program warns that its dispersion energy at its lowest form may not compare with other structures'. For C as an interstitial, at the interface: in RPBE+D4, the program warns that its dispersion energy at its highest point along [010] may not compare with other structures'.", "r²SCAN+rVV10": 1.2, "rev-vdW-DF2": 1.07, "RPBE+D4": 1.09}, {"member": "N as an interstitial", "note": "For N as an interstitial, at the interface: in RPBE+D4, the program warns that its dispersion energy in the cell without the defect may not compare with other structures'. For N as an interstitial, at the interface: in RPBE+D4, the program warns that its dispersion energy at its lowest form may not compare with other structures'. For N as an interstitial, at the interface: in RPBE+D4, the program warns that its dispersion energy at its highest point along [010] may not compare with other structures'.", "r²SCAN+rVV10": 1.46, "rev-vdW-DF2": 1.25, "RPBE+D4": 1.28}, {"member": "O as an interstitial", "note": "For O as an interstitial, at the interface: in RPBE+D4, the program warns that its dispersion energy in the cell without the defect may not compare with other structures'. For O as an interstitial, at the interface: in RPBE+D4, the program warns that its dispersion energy at its lowest form may not compare with other structures'. For O as an interstitial, at the interface: in RPBE+D4, the program warns that its dispersion energy at its highest point along [010] may not compare with other structures'.", "r²SCAN+rVV10": 1.86, "rev-vdW-DF2": 1.57, "RPBE+D4": 1.64}, {"member": "the Al interstitial", "note": "In the perfect crystal its lowest form is Al on Cu and what that has displaced, which in r²SCAN+rVV10 is 0.71 eV under the lowest listed one with no antisite. For the Al interstitial, at the interface: in RPBE+D4, the program warns that its dispersion energy in the cell without the defect may not compare with other structures'. For the Al interstitial, at the interface: in RPBE+D4, the program warns that its dispersion energy at its lowest form may not compare with other structures'. For the Al interstitial, at the interface: in RPBE+D4, the program warns that its dispersion energy at its highest point along [010] may not compare with other structures'.", "r²SCAN+rVV10": 0.1, "rev-vdW-DF2": 0.17, "RPBE+D4": 0.11}, {"member": "the Cu interstitial", "note": "For the Cu interstitial, at the interface: in RPBE+D4, the program warns that its dispersion energy in the cell without the defect may not compare with other structures'. For the Cu interstitial, at the interface: in RPBE+D4, the program warns that its dispersion energy at its lowest form may not compare with other structures'. For the Cu interstitial, at the interface: in RPBE+D4, the program warns that its dispersion energy at its highest point along [010] may not compare with other structures'.", "r²SCAN+rVV10": 0.42, "rev-vdW-DF2": 0.4, "RPBE+D4": 0.45}], "agreement": {"margin": 0.05, "all methods": {"on_each_member's_sign": {"agree": 6, "disagree": 0}, "on_each_pair's_order": {"agree": 15, "disagree": 0}}, "rev-vdW-DF2 against r²SCAN+rVV10": {"on_each_member's_sign": {"agree": 6, "disagree": 0}, "on_each_pair's_order": {"agree": 15, "disagree": 0}, "mean_difference": -0.118, "mean_absolute_difference_as_percent_of_the_mean_size": 15.0, "mean_absolute_difference_in_changes_between_members_as_percent_of_their_mean_size": 18.9}, "RPBE+D4 against r²SCAN+rVV10": {"on_each_member's_sign": {"agree": 6, "disagree": 0}, "on_each_pair's_order": {"agree": 15, "disagree": 0}, "mean_difference": -0.0817, "mean_absolute_difference_as_percent_of_the_mean_size": 10.1, "mean_absolute_difference_in_changes_between_members_as_percent_of_their_mean_size": 15.3}}}, {"quantity": "segregation energy of the lowest state, in eV (negative where it's bound)", "methods_and_checks": ["r²SCAN+rVV10 forms and saddles in the DFT code, from a learned potential's search, with the other methods as single points on those structures, scaled to their own lattices. They're at 0 K, with one defect in a small periodic cell. Each migration barrier counts from the lowest state in its own cell, so an interface that binds the mover can have a higher one than the crystal and still carry more. A migration barrier leaves out the cost of forming the defect. Antisites weren't sought beside a guest, while one of the host's own defects stands for any small group that was found with that atom less or more. Guests weren't tried inside the liner or cap. This sort missed its lab check, of activation energies along wires' interfaces. Differences between liners or caps were off by 0.39 eV, or 128% of their measured size. Real liners and caps are often amorphous, and ours are crystals."], "members": [{"member": "H as an interstitial", "note": "For H as an interstitial, at the interface: in RPBE+D4, the program warns that its dispersion energy in the cell without the defect may not compare with other structures'. For H as an interstitial, at the interface: in RPBE+D4, the program warns that its dispersion energy at its lowest form may not compare with other structures'. For H as an interstitial, at the interface: in RPBE+D4, the program warns that its dispersion energy at its highest point along [010] may not compare with other structures'. For H as an interstitial, in the perfect crystal: its path is nearly flat, and in RPBE+D4 the point that the search took for its top lies under its lowest form, so the energies count from that point, and the barrier is the size of their difference.", "r²SCAN+rVV10": -0.54, "rev-vdW-DF2": -0.33, "RPBE+D4": -0.47}, {"member": "C as an interstitial", "note": "For C as an interstitial, at the interface: in RPBE+D4, the program warns that its dispersion energy in the cell without the defect may not compare with other structures'. For C as an interstitial, at the interface: in RPBE+D4, the program warns that its dispersion energy at its lowest form may not compare with other structures'. For C as an interstitial, at the interface: in RPBE+D4, the program warns that its dispersion energy at its highest point along [010] may not compare with other structures'. ", "r²SCAN+rVV10": 0.07, "rev-vdW-DF2": 0.17, "RPBE+D4": 0.03}, {"member": "N as an interstitial", "note": "For N as an interstitial, at the interface: in RPBE+D4, the program warns that its dispersion energy in the cell without the defect may not compare with other structures'. For N as an interstitial, at the interface: in RPBE+D4, the program warns that its dispersion energy at its lowest form may not compare with other structures'. For N as an interstitial, at the interface: in RPBE+D4, the program warns that its dispersion energy at its highest point along [010] may not compare with other structures'.", "r²SCAN+rVV10": 0.09, "rev-vdW-DF2": 0.2, "RPBE+D4": 0.04}, {"member": "O as an interstitial", "note": "For O as an interstitial, at the interface: in RPBE+D4, the program warns that its dispersion energy in the cell without the defect may not compare with other structures'. For O as an interstitial, at the interface: in RPBE+D4, the program warns that its dispersion energy at its lowest form may not compare with other structures'. For O as an interstitial, at the interface: in RPBE+D4, the program warns that its dispersion energy at its highest point along [010] may not compare with other structures'.", "r²SCAN+rVV10": -0.52, "rev-vdW-DF2": -0.41, "RPBE+D4": -0.64}, {"member": "the Al interstitial", "note": "In the perfect crystal its lowest form is Al on Cu and what that has displaced, which in r²SCAN+rVV10 is 0.71 eV under the lowest listed one with no antisite. For the Al interstitial, at the interface: in RPBE+D4, the program warns that its dispersion energy in the cell without the defect may not compare with other structures'. For the Al interstitial, at the interface: in RPBE+D4, the program warns that its dispersion energy at its lowest form may not compare with other structures'. For the Al interstitial, at the interface: in RPBE+D4, the program warns that its dispersion energy at its highest point along [010] may not compare with other structures'. For the Al interstitial, in the perfect crystal: its lowest form has an atom on another element's site, and might come apart. ", "r²SCAN+rVV10": -0.51, "rev-vdW-DF2": -0.41, "RPBE+D4": -0.73}, {"member": "the Cu interstitial", "note": "For the Cu interstitial, at the interface: in RPBE+D4, the program warns that its dispersion energy in the cell without the defect may not compare with other structures'. For the Cu interstitial, at the interface: in RPBE+D4, the program warns that its dispersion energy at its lowest form may not compare with other structures'. For the Cu interstitial, at the interface: in RPBE+D4, the program warns that its dispersion energy at its highest point along [010] may not compare with other structures'.", "r²SCAN+rVV10": -0.62, "rev-vdW-DF2": -0.46, "RPBE+D4": -0.67}], "agreement": {"margin": 0.05, "all methods": {"on_each_member's_sign": {"agree": 4, "disagree": 0, "too_close_to_tell": 2}, "on_each_pair's_order": {"agree": 9, "disagree": 1, "too_close_to_tell": 5}}, "rev-vdW-DF2 against r²SCAN+rVV10": {"on_each_member's_sign": {"agree": 6, "disagree": 0}, "on_each_pair's_order": {"agree": 9, "disagree": 0, "too_close_to_tell": 6}, "mean_difference": 0.132, "mean_absolute_difference_as_percent_of_the_mean_size": 33.6, "mean_absolute_difference_in_changes_between_members_as_percent_of_their_mean_size": 13.5}, "RPBE+D4 against r²SCAN+rVV10": {"on_each_member's_sign": {"agree": 4, "disagree": 0, "too_close_to_tell": 2}, "on_each_pair's_order": {"agree": 9, "disagree": 1, "too_close_to_tell": 5}, "mean_difference": -0.0683, "mean_absolute_difference_as_percent_of_the_mean_size": 23.4, "mean_absolute_difference_in_changes_between_members_as_percent_of_their_mean_size": 31.4}}}, {"quantity": "migration barrier in the easiest direction less the perfect crystal's, in eV", "methods_and_checks": ["r²SCAN+rVV10 forms and saddles in the DFT code, from a learned potential's search, with the other methods as single points on those structures, scaled to their own lattices. They're at 0 K, with one defect in a small periodic cell. Each migration barrier counts from the lowest state in its own cell, so an interface that binds the mover can have a higher one than the crystal and still carry more. A migration barrier leaves out the cost of forming the defect. Antisites weren't sought beside a guest, while one of the host's own defects stands for any small group that was found with that atom less or more. Guests weren't tried inside the liner or cap. This sort missed its lab check, of activation energies along wires' interfaces. Differences between liners or caps were off by 0.39 eV, or 128% of their measured size. Real liners and caps are often amorphous, and ours are crystals."], "members": [{"member": "H as an interstitial", "note": "For H as an interstitial, at the interface: in RPBE+D4, the program warns that its dispersion energy in the cell without the defect may not compare with other structures'. For H as an interstitial, at the interface: in RPBE+D4, the program warns that its dispersion energy at its lowest form may not compare with other structures'. For H as an interstitial, at the interface: in RPBE+D4, the program warns that its dispersion energy at its highest point along [010] may not compare with other structures'. For H as an interstitial, in the perfect crystal: its path is nearly flat, and in RPBE+D4 the point that the search took for its top lies under its lowest form, so the energies count from that point, and the barrier is the size of their difference.", "r²SCAN+rVV10": 0.54, "rev-vdW-DF2": 0.33, "RPBE+D4": 0.55}, {"member": "C as an interstitial", "note": "For C as an interstitial, at the interface: in RPBE+D4, the program warns that its dispersion energy in the cell without the defect may not compare with other structures'. For C as an interstitial, at the interface: in RPBE+D4, the program warns that its dispersion energy at its lowest form may not compare with other structures'. For C as an interstitial, at the interface: in RPBE+D4, the program warns that its dispersion energy at its highest point along [010] may not compare with other structures'. ", "r²SCAN+rVV10": 0.37, "rev-vdW-DF2": 0.28, "RPBE+D4": 0.23}, {"member": "N as an interstitial", "note": "For N as an interstitial, at the interface: in RPBE+D4, the program warns that its dispersion energy in the cell without the defect may not compare with other structures'. For N as an interstitial, at the interface: in RPBE+D4, the program warns that its dispersion energy at its lowest form may not compare with other structures'. For N as an interstitial, at the interface: in RPBE+D4, the program warns that its dispersion energy at its highest point along [010] may not compare with other structures'.", "r²SCAN+rVV10": -0.3, "rev-vdW-DF2": -0.28, "RPBE+D4": -0.32}, {"member": "O as an interstitial", "note": "For O as an interstitial, at the interface: in RPBE+D4, the program warns that its dispersion energy in the cell without the defect may not compare with other structures'. For O as an interstitial, at the interface: in RPBE+D4, the program warns that its dispersion energy at its lowest form may not compare with other structures'. For O as an interstitial, at the interface: in RPBE+D4, the program warns that its dispersion energy at its highest point along [010] may not compare with other structures'.", "r²SCAN+rVV10": 0.47, "rev-vdW-DF2": 0.49, "RPBE+D4": 0.33}, {"member": "the Al interstitial", "note": "In the perfect crystal its lowest form is Al on Cu and what that has displaced, which in r²SCAN+rVV10 is 0.71 eV under the lowest listed one with no antisite. For the Al interstitial, at the interface: in RPBE+D4, the program warns that its dispersion energy in the cell without the defect may not compare with other structures'. For the Al interstitial, at the interface: in RPBE+D4, the program warns that its dispersion energy at its lowest form may not compare with other structures'. For the Al interstitial, at the interface: in RPBE+D4, the program warns that its dispersion energy at its highest point along [010] may not compare with other structures'. For the Al interstitial, in the perfect crystal: its lowest form has an atom on another element's site, and might come apart. ", "r²SCAN+rVV10": -0.82, "rev-vdW-DF2": -0.59, "RPBE+D4": -0.78}, {"member": "the Cu interstitial", "note": "For the Cu interstitial, at the interface: in RPBE+D4, the program warns that its dispersion energy in the cell without the defect may not compare with other structures'. For the Cu interstitial, at the interface: in RPBE+D4, the program warns that its dispersion energy at its lowest form may not compare with other structures'. For the Cu interstitial, at the interface: in RPBE+D4, the program warns that its dispersion energy at its highest point along [010] may not compare with other structures'.", "r²SCAN+rVV10": -0.34, "rev-vdW-DF2": -0.19, "RPBE+D4": -0.23}], "agreement": {"margin": 0.05, "all methods": {"on_each_member's_sign": {"agree": 6, "disagree": 0}, "on_each_pair's_order": {"agree": 12, "disagree": 1, "too_close_to_tell": 2}}, "rev-vdW-DF2 against r²SCAN+rVV10": {"on_each_member's_sign": {"agree": 6, "disagree": 0}, "on_each_pair's_order": {"agree": 12, "disagree": 1, "too_close_to_tell": 2}, "mean_difference": 0.02, "mean_absolute_difference_as_percent_of_the_mean_size": 25.4, "mean_absolute_difference_in_changes_between_members_as_percent_of_their_mean_size": 29.5}, "RPBE+D4 against r²SCAN+rVV10": {"on_each_member's_sign": {"agree": 6, "disagree": 0}, "on_each_pair's_order": {"agree": 14, "disagree": 0, "too_close_to_tell": 1}, "mean_difference": -0.0233, "mean_absolute_difference_as_percent_of_the_mean_size": 16.2, "mean_absolute_difference_in_changes_between_members_as_percent_of_their_mean_size": 18.4}}}, {"quantity": "activation energy of that mover's dilute flux in the easiest direction less the perfect crystal's, in eV (with the segregation energy counted)", "methods_and_checks": ["r²SCAN+rVV10 forms and saddles in the DFT code, from a learned potential's search, with the other methods as single points on those structures, scaled to their own lattices. They're at 0 K, with one defect in a small periodic cell. Each migration barrier counts from the lowest state in its own cell, so an interface that binds the mover can have a higher one than the crystal and still carry more. A migration barrier leaves out the cost of forming the defect. Antisites weren't sought beside a guest, while one of the host's own defects stands for any small group that was found with that atom less or more. Guests weren't tried inside the liner or cap. This sort missed its lab check, of activation energies along wires' interfaces. Differences between liners or caps were off by 0.39 eV, or 128% of their measured size. Real liners and caps are often amorphous, and ours are crystals."], "members": [{"member": "H as an interstitial", "note": "For H as an interstitial, at the interface: in RPBE+D4, the program warns that its dispersion energy in the cell without the defect may not compare with other structures'. For H as an interstitial, at the interface: in RPBE+D4, the program warns that its dispersion energy at its lowest form may not compare with other structures'. For H as an interstitial, at the interface: in RPBE+D4, the program warns that its dispersion energy at its highest point along [010] may not compare with other structures'. For H as an interstitial, in the perfect crystal: its path is nearly flat, and in RPBE+D4 the point that the search took for its top lies under its lowest form, so the energies count from that point, and the barrier is the size of their difference.", "r²SCAN+rVV10": -0.01, "rev-vdW-DF2": 0.0, "RPBE+D4": 0.08}, {"member": "C as an interstitial", "note": "For C as an interstitial, at the interface: in RPBE+D4, the program warns that its dispersion energy in the cell without the defect may not compare with other structures'. For C as an interstitial, at the interface: in RPBE+D4, the program warns that its dispersion energy at its lowest form may not compare with other structures'. For C as an interstitial, at the interface: in RPBE+D4, the program warns that its dispersion energy at its highest point along [010] may not compare with other structures'. ", "r²SCAN+rVV10": 0.44, "rev-vdW-DF2": 0.44, "RPBE+D4": 0.26}, {"member": "N as an interstitial", "note": "For N as an interstitial, at the interface: in RPBE+D4, the program warns that its dispersion energy in the cell without the defect may not compare with other structures'. For N as an interstitial, at the interface: in RPBE+D4, the program warns that its dispersion energy at its lowest form may not compare with other structures'. For N as an interstitial, at the interface: in RPBE+D4, the program warns that its dispersion energy at its highest point along [010] may not compare with other structures'.", "r²SCAN+rVV10": -0.21, "rev-vdW-DF2": -0.08, "RPBE+D4": -0.27}, {"member": "O as an interstitial", "note": "For O as an interstitial, at the interface: in RPBE+D4, the program warns that its dispersion energy in the cell without the defect may not compare with other structures'. For O as an interstitial, at the interface: in RPBE+D4, the program warns that its dispersion energy at its lowest form may not compare with other structures'. For O as an interstitial, at the interface: in RPBE+D4, the program warns that its dispersion energy at its highest point along [010] may not compare with other structures'.", "r²SCAN+rVV10": -0.04, "rev-vdW-DF2": 0.07, "RPBE+D4": -0.31}, {"member": "the Al interstitial", "note": "In the perfect crystal its lowest form is Al on Cu and what that has displaced, which in r²SCAN+rVV10 is 0.71 eV under the lowest listed one with no antisite. For the Al interstitial, at the interface: in RPBE+D4, the program warns that its dispersion energy in the cell without the defect may not compare with other structures'. For the Al interstitial, at the interface: in RPBE+D4, the program warns that its dispersion energy at its lowest form may not compare with other structures'. For the Al interstitial, at the interface: in RPBE+D4, the program warns that its dispersion energy at its highest point along [010] may not compare with other structures'. For the Al interstitial, in the perfect crystal: its lowest form has an atom on another element's site, and might come apart. ", "r²SCAN+rVV10": -1.33, "rev-vdW-DF2": -1.01, "RPBE+D4": -1.51}, {"member": "the Cu interstitial", "note": "For the Cu interstitial, at the interface: in RPBE+D4, the program warns that its dispersion energy in the cell without the defect may not compare with other structures'. For the Cu interstitial, at the interface: in RPBE+D4, the program warns that its dispersion energy at its lowest form may not compare with other structures'. For the Cu interstitial, at the interface: in RPBE+D4, the program warns that its dispersion energy at its highest point along [010] may not compare with other structures'.", "r²SCAN+rVV10": -0.96, "rev-vdW-DF2": -0.65, "RPBE+D4": -0.9}], "agreement": {"margin": 0.05, "all methods": {"on_each_member's_sign": {"agree": 4, "disagree": 1, "too_close_to_tell": 1}, "on_each_pair's_order": {"agree": 13, "disagree": 1, "too_close_to_tell": 1}}, "rev-vdW-DF2 against r²SCAN+rVV10": {"on_each_member's_sign": {"agree": 4, "disagree": 0, "too_close_to_tell": 2}, "on_each_pair's_order": {"agree": 14, "disagree": 0, "too_close_to_tell": 1}, "mean_difference": 0.147, "mean_absolute_difference_as_percent_of_the_mean_size": 29.4, "mean_absolute_difference_in_changes_between_members_as_percent_of_their_mean_size": 21.2}, "RPBE+D4 against r²SCAN+rVV10": {"on_each_member's_sign": {"agree": 4, "disagree": 0, "too_close_to_tell": 2}, "on_each_pair's_order": {"agree": 13, "disagree": 0, "too_close_to_tell": 2}, "mean_difference": -0.09, "mean_absolute_difference_as_percent_of_the_mean_size": 28.1, "mean_absolute_difference_in_changes_between_members_as_percent_of_their_mean_size": 22.2}}}]}